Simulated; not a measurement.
{"formula": "RhSe6Cl3", "space_group": "R-3c", "property": "effective masses", "method": {"name": "r²SCAN+rVV10 without spin–orbit coupling or phonons, as the bare bands' conductivity masses, averaged over each edge's carriers at 300 K", "program": "The DFT code and BoltzTraP2 26.3.1", "known_error": "We have no test on the edges of a gap that may lie between d levels, whose masses depend strongly on the functional."}, "notes": ["A carrier's mass is the harmonic mean over directions.", "The distance to the next band is the least at one k-point, among the states within 0.1 eV of the edge.", "Spin–orbit coupling splits a degenerate valence top, and can make the holes' density-of-states mass lighter.", "Coordinates of k are in the reciprocal axes of the conventional cell.", "The remaining notes are on the crystal's structure and ground state.", "In our tests on compounds of Rh, Ir, Pd, Pt or Au with oxygen or a halogen, the gap in r²SCAN+rVV10 was typically 30 to 50% narrower than HSE06's, which may itself be too wide."], "structure": {"cell": {"a": 13.485, "c": 8.939}, "sites": [["Rh", "6a", 0, 0, 0.25], ["Se", "36f", 0.0781, 0.1709, 0.0846], ["Cl", "18e", 0.7345, 0, 0.25]], "relaxed_in": "r²SCAN+rVV10", "starting_structure": "a guess, made by putting other elements into another crystal's structure, and relaxing or resizing it with learned potentials"}, "values": {"electron_mass_mₑ": 1.4, "electron_masses_by_direction_mₑ": {"in the ab plane": 2.4, "along c": 0.8}, "electron_density_of_states_mass_mₑ": 3.2, "effective_density_of_conduction_states_at_300_K_per_cm3": 1.4e+20, "conduction_bottom_at": "zone-boundary point k = (0.5, 0.5, 0)", "distance_to_the_next_conduction_band_eV": 0.0, "hole_mass_mₑ": 1.7, "hole_masses_by_direction_mₑ": {"in the ab plane": 1.8, "along c": 1.6}, "hole_density_of_states_mass_mₑ": 3.0, "effective_density_of_valence_states_at_300_K_per_cm3": 1.3e+20, "valence_top_at": "Γ", "distance_to_the_next_valence_band_eV": 0.0}, "ground_state": {"method": "r²SCAN+rVV10", "program": "dft", "energy_above_hull_meV_per_atom": 0, "magnetic_order": "none"}, "notes_on_the_results": {"notes": ["Two bands meet at the valence top, to within 5 meV."]}, "run_times": {"this_property": ["r²SCAN+rVV10 single point with band energies, 6 runs (20 atoms, 3×3×3 k-mesh): from 10 s (bands at 54 k-points) to 87 s (bands at 258 k-points) on 16 vCPUs (Intel Xeon), summing to 4.0 min.", "BoltzTraP2, band interpolation and Boltzmann transport (20 atoms, 12 bands, 428 irreducible k-points): 11 s on 4 vCPUs (Intel Xeon).", "Together these used 65 vCPU-minutes."]}}